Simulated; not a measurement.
{"reaction": "AlH(CH3)2 + CH3OH → Al(CH3O)(CH3)2 + H2", "what": "Protolysis in the gas: the CH3O of CH3OH takes the place of H on Al, and that leaves with its H.", "about": "One reaction of two uncharged molecules in the gas. The first is a precursor for atomic layer or chemical vapour deposition, a fragment of one or the product of its earlier exchanges, and the other a co-reactant, etchant, by-product or radical that it may meet. Such reactions run where doses overlap, and are only analogues of those on a surface. The reaction was listed by rule, so the same pair may react faster in another way, and its molecules may never have been made. Each is taken as a monomer, though some, such as BH3 and many of Al's, dimerise. Formulas show which atoms are joined, and no multiple bonds.", "method": {"program": "PySCF 2.15.1, in Gaussian basis sets with density fitting. Elements beyond Kr have scalar-relativistic core potentials, and lighter ones no relativity.", "search": "The learned potential OrbMol-v2 searched each molecule's shapes, conformers and spins. It sought the path from random guesses with the bonds half made, and by drawing the free molecules together, and followed each saddle down on both sides. Isomers of one complex are taken to interconvert freely.", "structures": "The lowest few forms of each molecule and the lowest path's saddles were relaxed in ωB97X-D3(BJ), in def2-TZVP with def2-SVP on C and H. So were that path's intermediates, and the reactants' complex and the deepest one where the potential binds them by over 34 kJ/mol, in one whole spin. That functional also gave the harmonic vibrations (by finite differences), the dipoles, the Mayer bond orders and the Hirshfeld charges, whose free atoms are spherical, spin-restricted Hartree–Fock ones.", "energies": "Single points on those structures in def2-TZVPD, with no counterpoise correction. ωB97M-V is the main method, and each molecule has the spin that is lowest in it. Open shells are unrestricted, and so is a singlet saddle, pair's complex or molecule with a partly filled d shell, where ωB97X-D3(BJ) finds that lower. Those states were tested for stability only in that functional, from which the others start. The d⁰ molecules of Cr, Ru and Os were tested too, unless a doubt says otherwise, but are taken as open shells only where all four functionals prefer that by 8 kJ/mol or more, since exact exchange favours it. Other singlet molecules are restricted and untested. r²SCAN has no exact exchange, and usually puts barriers too low. Spin–orbit coupling is left out, but for the levels of free O, OH and halogen atoms, which are from separate first-order PBE0 runs in our DFT code.", "CCSD(T)": "On restricted Hartree–Fock orbitals with a frozen core, in def2-TZVPP, plus MP2's change on going to def2-QZVPP. It isn't extrapolated to a complete basis. Transition metals' outer s and p shells, and the d shells of Ga to Br and In to I, are correlated in these valence bases with no counterpoise correction, which overbinds their saddles and complexes (by up to 26 kJ/mol, or 39%, in a few tests in MP2).", "thermal_terms": "Ideal gases at 1 bar, of rigid rotors with unscaled harmonic vibrations, each in one conformer. The entropy of modes under about 100 cm⁻¹ is damped by Grimme's formula. All the methods share these terms.", "rates": "Transition-state theory from the free reactants over each saddle, with Eckart's tunnelling. That is in series with their meeting, as hard spheres 5 Å across, and with the products' parting, by detailed balance with such a meeting (or for a single product, with its falling apart at kT/h). They're forward rates, in the limit of high pressure, with any complex in a steady state. An error of 10 kJ/mol changes one eightfold at 300 °C. The shared entropies' error can be tenfold too, and isn't in the spread."}, "known_errors": ["Against measurements on small molecules, ωB97M-V missed three of our five marks. Its reaction enthalpies are off by 7 kJ/mol on average (8%) in 27 cases with no transition metal, which passed, and by 20 (24%) in 14 with one, which missed. Its 16 rates of abstraction are off threefold on average, which passed. Its 12 other rates are off twentyfold, and their changes between like cases by 106%, which missed. The worst are its only two of transition metals: Ti(NMe2)4 with NH3 is ten million times too slow, for no known reason, and Fe(CO)4 with H2, which changes spin, 20,000 times too fast. Its 20 activation energies are off by 7 kJ/mol (42%), which missed. In that order CCSD(T), which lacks that Ti case, is off by 6%, 16%, elevenfold, eightfold and 21%. Four more cases have no calculated rate. Nearly all the rates are of silanes and germanes, and none is of Mo, W, Ru, Rh or Ir, nor of an exchange between centres, a silylation, an addition to an oxo or a transfer of O.", "In 47 random cases with a rate, most of them small, a separate search from other random starts gave one over ten times higher in 1 (2%), by 300,000 times, and over ten times lower in 2.", "DFT refines only the potential's lowest saddle for a stage, unless that fails. "], "molecules": {"AlH(CH3)2": {"spin": "singlet", "reacting_bonds": ["Al–H 1.59 Å, order 0.94"], "charges_e": ["Al +0.55"], "dipole_D": 0.75, "symmetry_number": 2}, "CH3OH": {"spin": "singlet", "reacting_bonds": ["H–O 0.96 Å, order 0.98"], "dipole_D": 1.78, "symmetry_number": 1}, "Al(CH3O)(CH3)2": {"spin": "singlet", "reacting_bonds": ["Al–O 1.70 Å, order 1.14"], "charges_e": ["Al +0.62"], "dipole_D": 1.07, "symmetry_number": 1}, "H2": {"spin": "singlet", "reacting_bonds": ["H–H 0.76 Å, order 1.00"], "dipole_D": 0.0, "symmetry_number": 2}}, "reaction_enthalpy_at_298_K_kJ_mol": {"ωB97M-V": -132.1, "PW6B95-D3(BJ)": -132.5, "PBE0-D3(BJ)": -125.6, "r²SCAN-D4": -139.4, "CCSD(T)": -133.9, "range": "13.8 kJ/mol, 10% of their mean size", "signs": "agree"}, "of_which_zero_point_kJ_mol": -13.5, "reaction_entropy_at_298_K_J_mol_K": -39.8, "ωB97M-V_reaction_free_energy_at_1_bar_kJ_mol": {"100 °C": -117.0, "200 °C": -112.9, "300 °C": -109.1, "400 °C": -105.5}, "paths": [{"whole_spin": "singlet", "tries": 192, "path": "The lowest found. A lower one may exist.", "stages": [{"saddle_between": "the reactants' complex and the products' complex, by descents on the potential, whose saddle is like this one", "imaginary_mode_cm-1": "1215i", "enthalpy_over_the_free_reactants_at_298_K_kJ_mol": {"ωB97M-V": -34.4, "PW6B95-D3(BJ)": -34.7, "PBE0-D3(BJ)": -42.2, "r²SCAN-D4": -55.4, "CCSD(T)": -32.3, "range": "23.1 kJ/mol, 58% of their mean size", "signs": "agree"}, "of_which_zero_point_kJ_mol": -1.6, "entropy_at_298_K_J_mol_K": -162.8, "parting": ["Al–H 1.80 Å, order 0.51", "H–O 1.23 Å, order 0.40"], "forming": ["Al–O 1.87 Å, order 0.64", "H–H 1.06 Å, order 0.42"], "other_bonds_between_the_two": ["Al–H 1.81 Å, order 0.20"], "charge_on_the_first_reactants_atoms_e": 0.0, "structure_Å": "Al 0.00 0.00 0.00; C 1.74 -0.57 0.68; H 1.77 -0.53 1.78; H 2.54 0.09 0.31; H 2.01 -1.60 0.38; C -0.71 1.80 0.16; H -0.05 2.55 -0.31; H -1.70 1.90 -0.32; H -0.83 2.09 1.22; H -0.30 -0.66 -1.65; C -1.05 -2.62 0.72; H -0.73 -2.52 1.77; H -1.96 -3.23 0.68; H -0.25 -3.13 0.16; O -1.31 -1.33 0.17; H -0.94 -1.19 -0.99"}], "lowest_complexes_found": [{"what": "the reactants' complex", "enthalpy_over_the_free_reactants_at_298_K_kJ_mol": {"ωB97M-V": -83.2, "PW6B95-D3(BJ)": -80.3, "PBE0-D3(BJ)": -80.5, "r²SCAN-D4": -85.3, "range": "5.0 kJ/mol, 6% of their mean size", "signs": "agree"}, "entropy_at_298_K_J_mol_K": -157.5, "parting": ["Al–H 1.61 Å, order 0.94", "H–O 0.97 Å, order 0.94"], "forming": ["Al–O 2.01 Å, order 0.41", "H–H 2.64 Å, order 0.00"], "charge_on_the_first_reactants_atoms_e": -0.3}]}], "rates": {"°C": [100, 200, 300, 400], "log10_rate_constant_cm3_per_molecule_and_s": {"ωB97M-V": [-10.2, -10.9, -11.4, -11.8], "PW6B95-D3(BJ)": [-10.1, -10.9, -11.4, -11.8], "PBE0-D3(BJ)": [-9.5, -10.1, -10.7, -11.2], "r²SCAN-D4": [-9.3, -9.4, -9.7, -10.2], "CCSD(T)": [-10.4, -11.2, -11.6, -11.9], "range": [1.1, 1.8, 1.9, 1.7]}, "ωB97M-V_log10_chance_per_collision": [-0.9, -1.7, -2.2, -2.6], "ωB97M-V_limited_at_300_°C_by": "a saddle", "ωB97M-V_tunnelling_factor_at_the_highest_saddle": [1.0, 1.0, 1.0, 1.0]}, "doubts": ["Some of these results are doubtful; see the notes after them."], "notes_on_the_results": {"doubts": ["Its highest saddle lies below the free reactants in electronic energy, where transition-state theory overstates the rate. No barrier was sought on the way into the complex before it."]}, "run_times": ["search over shapes, conformers and spins, with the learned potential OrbMol-v2, 4 runs (2 to 14 atoms): 12 to 43 s each on 4 vCPUs (AMD EPYC, Intel Xeon).", "ωB97X-D3(BJ) relaxations and vibrations, and single points in four functionals, in PySCF, 3 runs (2 to 10 atoms): 8 to 106 s each on 4 vCPUs (AMD EPYC).", "ωB97X-D3(BJ) relaxations and vibrations, and single points in four functionals, in PySCF (14 atoms): 233 s on 8 vCPUs (AMD EPYC).", "search for a reaction's path, with the learned potential OrbMol-v2, 2 runs (16 atoms): 354 to 617 s each on 16 vCPUs (AMD EPYC).", "ωB97X-D3(BJ) saddle search and vibrations, and single points in four functionals, in PySCF (16 atoms): 318 s on 8 vCPUs (Intel Xeon).", "ωB97X-D3(BJ) relaxation of a complex, its vibrations, and single points in four functionals, in PySCF (16 atoms): 355 s on 8 vCPUs (Intel Xeon).", "CCSD(T) in a triple-zeta basis, and MP2 in that and a quadruple-zeta one, in PySCF (16 atoms): 891 s on 16 vCPUs (AMD EPYC).", "CCSD(T) in a triple-zeta basis, and MP2 in that and a quadruple-zeta one, in PySCF, 3 runs (2 to 10 atoms): 4 to 158 s each on 4 vCPUs (AMD EPYC).", "CCSD(T) in a triple-zeta basis, and MP2 in that and a quadruple-zeta one, in PySCF (14 atoms): 922 s on 8 vCPUs (AMD EPYC)."]}